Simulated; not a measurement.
{"title": "Ordered monolayers of R–PO(OH)₂ (R = octyl) on bare monoclinic ZrO₂(001)", "method": "Plane-wave PAW DFT in VASP 6.6.1, at 0 K with no vibrations. rev-vdW-DF2 relaxed the structures, and r²SCAN+rVV10, optB88-vdW and BEEF-vdW are single points on those. The three vdW-DFs use VASP's recommended PAW datasets at 500 eV, and r²SCAN+rVV10 harder ones at 600 eV. The single points have real-space projectors, a dipole correction and on a metal a finer mesh of k-points than the relaxations. Smearing is Gaussian, of 0.15 eV on a metal and otherwise 0.03, and energies are extrapolated to none. At each density, rigid molecules with extended chains were packed from random starts, the learned potential PET-MAD-S with D3 relaxed and varied the best of those, and DFT relaxed the lowest few. The free molecule is the lowest of up to four conformers, with its chain extended. A second search on the potential began from the lowest arrangements of the heads and their protons that it had found with ethyl tails.", "known_errors": "This kind of calculation missed our marks against measured monolayers, each of which was compared at its measured density, or else at the one with the lowest energy per molecule. For 33 layers the change of work function was off by 0.5 to 0.6 eV (69 to 87%, by the functional), mostly too negative, which is about as poor as guessing one value. Only 8 of those were measured from a clean face, and there rev-vdW-DF2 was off by 0.4 eV (56%). The tilts of 22 were off by 23° (109%), mostly too large. The thicknesses of 13 were off by 18%, and the densities of 18 by 19%, both mostly too small. The energies are unchecked. A second, harder search of 55 random layers found a packing over 0.1 eV lower for 3 of them, by up to 0.3 eV (16%). It moved their changes of work function, which depend strongly on the packing, by about 0.14 eV (12%) on average, and by up to 1.6 eV. Finer k-points moved 16 layers' energies by at most 0.02 eV (0.3% on average). The layer is a perfect crystal with at most three molecules in its cell, on a flat face. So small a cell can space the heads unevenly, which overstates a layer's crowding. A real layer has disordered chains, domains and pinholes, and may rebuild the face, as thiolates do on Cu, Ag and Au by binding adatoms. The search started from the stated form of the head, with acidic protons free to move, so another form may be lower. No barrier to forming the layer, or to its falling apart, was calculated. The energies leave out the entropy that a gas loses on binding, and any solvent, so they don't by themselves say which density forms. ", "face": {"name": "bare monoclinic ZrO₂(001)", "made": "The slab was cut from the bulk crystal, with 4 trilayers, of which the lowest is held. Its back is bare and relaxed. It keeps the lattice constants of r²SCAN+rVV10, and was relaxed again in each layer's own cell.", "reference": "In some cells the clean face takes another form, which in rev-vdW-DF2 lowers its energy by 0.14 eV per nm², and changes its work function by +0.34 eV. The energies and changes of work function all count from that form, whose gain per area and vacuum level are from runs in one such cell."}, "molecule": {"formula": "C₈H₁₉O₃P", "smiles": "OP(=O)(O)CCCCCCCC", "R": "octyl"}, "equation": "R–PO(OH)₂ → RPO₃H* + H*", "notation": "* marks what is on the face, and a negative energy is downhill from the clean face and the gas. The H* is on one of the face's anions. A tilt is from the face's normal, and the thickness runs from the clean face's highest atom to each molecule's highest, both other than H, and is averaged over the cell's molecules. The change of work function is that of the vacuum level over the face, against that under the slab. It leaves out band bending.", "layers": [{"molecules_per_nm²": 3.73, "area_per_molecule_Å²": 26.8, "molecules_in_the_cell": 1, "k_points": "3×3", "energy_of_the_equation_per_molecule_eV": {"rev-vdW-DF2": -3.78, "r²SCAN+rVV10": -4.11, "optB88-vdW": -4.21, "BEEF-vdW": -2.86}, "energy_per_area_in_rev-vdW-DF2_eV_per_nm²": -14.1, "change_of_work_function_eV": {"rev-vdW-DF2": -1.48, "r²SCAN+rVV10": -1.51, "optB88-vdW": -1.49, "BEEF-vdW": -1.43}, "tilt_of_each_tail_degrees": [47], "thickness_Å": 8.8, "gauche_bonds_within_the_cell's_tails": 0, "each_molecule's_bonds_to_the_face_Å": ["O–Zr 2.22, O–Zr 2.29, O–Zr 2.29"], "packings_relaxed_with_the_potential": 240, "DFT's_other_packings_above_it_eV_per_molecule": [0.06, 0.11, 0.4]}, {"molecules_per_nm²": 2.48, "area_per_molecule_Å²": 40.2, "molecules_in_the_cell": 2, "k_points": "2×3", "energy_of_the_equation_per_molecule_eV": {"rev-vdW-DF2": -4.0, "r²SCAN+rVV10": -4.42, "optB88-vdW": -4.4, "BEEF-vdW": -3.13}, "energy_per_area_in_rev-vdW-DF2_eV_per_nm²": -9.9, "change_of_work_function_eV": {"rev-vdW-DF2": -2.08, "r²SCAN+rVV10": -2.1, "optB88-vdW": -2.08, "BEEF-vdW": -1.99}, "tilt_of_each_tail_degrees": [66, 59], "thickness_Å": 6.6, "gauche_bonds_within_the_cell's_tails": 0, "each_molecule's_bonds_to_the_face_Å": ["O–Zr 2.16, O–Zr 2.20, O–Zr 2.32, O–Zr 2.35", "O–Zr 2.23, O–Zr 2.27, O–Zr 2.31, O–Zr 2.32"], "packings_relaxed_with_the_potential": 455, "DFT's_other_packings_above_it_eV_per_molecule": [0.05, 0.19], "notes_on_the_results": {"doubts": ["Protons moved as it relaxed. In each cell the molecules have given 4 to the face, where by the equation they give 2. The values are of the relaxed structure.", "One of the face's O has moved by 2.8 Å under the layer, and the values include that change of the face."]}}], "between_the_densities": {"molecules_per_nm²_with_the_lowest_energy_per_molecule": {"rev-vdW-DF2": 2.48, "r²SCAN+rVV10": 2.48, "optB88-vdW": 2.48, "BEEF-vdW": 2.48}, "one_density_is_within_0.05_eV_of_the_lowest_in_every_method": true, "energy_of_each_added_molecule_eV": {"from 2.48 to 3.73 per nm²": {"rev-vdW-DF2": -3.3, "r²SCAN+rVV10": -3.5, "optB88-vdW": -3.8, "BEEF-vdW": -2.3}}, "note": "An added molecule's energy is a small difference between two layers, which magnifies their errors several times."}, "structure_of_one_layer": {"molecules_per_nm²": 3.73, "cell_Å": [[5.128, 0.0, 0.0], [0.0, 5.232, 0.0], [0.0, 0.0, 42.0]], "atoms_Å": ["O 4.07 3.73 1.00 held", "O 1.31 1.07 1.24 held", "Zr 2.83 5.00 1.90 held", "Zr 0.12 2.43 2.08 held", "O 1.55 3.73 2.69 held", "O 3.70 1.30 2.99 held", "O 3.97 3.98 3.60", "O 0.94 1.57 3.97", "Zr 2.50 2.83 4.51", "Zr 4.82 0.22 4.83", "O 1.24 4.17 5.36", "O 3.26 1.30 5.78", "O 3.63 3.87 6.21", "O 0.54 1.06 6.64", "Zr 2.11 5.00 7.18", "Zr 4.39 2.38 7.51", "O 0.81 3.67 8.05", "O 2.88 1.30 8.47", "O 3.21 3.96 8.84", "O 0.27 1.36 9.27", "Zr 1.69 2.80 9.83", "Zr 4.01 0.23 10.19", "O -0.09 3.58 10.76", "O 3.02 1.83 11.03", "O 0.19 5.87 11.95", "P 1.39 5.07 12.46", "O 2.26 4.47 11.28", "O 2.34 6.03 13.28", "C 0.97 3.77 13.62", "C -0.02 4.15 14.72", "C -0.55 2.88 15.39", "C -1.53 3.12 16.54", "C -2.14 1.80 17.04", "C -3.11 1.96 18.21", "C -3.70 0.62 18.67", "C -4.67 0.76 19.84", "H 2.76 6.65 12.58", "H 1.92 3.40 14.04", "H 0.55 2.94 13.02", "H -0.86 4.73 14.30", "H 0.47 4.81 15.46", "H 0.30 2.28 15.76", "H -1.04 2.25 14.62", "H -2.34 3.79 16.20", "H -1.03 3.64 17.37", "H -2.66 1.31 16.19", "H -1.32 1.11 17.33", "H -2.58 2.44 19.06", "H -3.92 2.65 17.93", "H -2.88 -0.06 18.94", "H -4.21 0.15 17.81", "H -5.09 -0.21 20.13", "H -5.51 1.43 19.58", "H -4.17 1.19 20.72", "H -0.80 2.90 10.93"]}, "run_times": ["rev-vdW-DF2 relaxation of a molecule in VASP, with the learned potential PET-MAD-S choosing the steps, 4 runs (31 atoms): 406 to 775 s each on 32 vCPUs (AMD EPYC).", "single points of a molecule in VASP, in rev-vdW-DF2, optB88-vdW, BEEF-vdW (31 atoms): 419 s on 32 vCPUs (AMD EPYC).", "single points of a molecule in VASP, in r²SCAN+rVV10 (31 atoms): 472 s on 32 vCPUs (AMD EPYC).", "search over packings with the learned potential PET-MAD-S and D3, 11 runs (37 to 55 atoms): 141 to 542 s each on 16 vCPUs (AMD EPYC, Intel Xeon).", "rev-vdW-DF2 relaxation in VASP, with the learned potential PET-MAD-S choosing the steps, 9 runs (55 to 134 atoms): 285 to 3,099 s each on 32 vCPUs (AMD EPYC, Intel Xeon).", "rev-vdW-DF2 relaxation in VASP, with the learned potential PET-MAD-S choosing the steps, 2 runs (24 atoms): 339 to 538 s each on 16 vCPUs (AMD EPYC).", "single points in VASP, in rev-vdW-DF2, optB88-vdW, BEEF-vdW, 3 runs (55 to 134 atoms): 254 to 1,350 s each on 32 vCPUs (AMD EPYC, Intel Xeon).", "single points in VASP, in r²SCAN+rVV10, 4 runs (24 to 134 atoms): 274 to 2,019 s each on 32 vCPUs (AMD EPYC).", "single points in VASP, in rev-vdW-DF2, with spin, 2 runs (55 to 134 atoms): 198 to 1,693 s each on 32 vCPUs (AMD EPYC, Intel Xeon).", "single points in VASP, in rev-vdW-DF2, optB88-vdW, BEEF-vdW (24 atoms): 311 s on 16 vCPUs (AMD EPYC).", "search over packings with the learned potential PET-MAD-S and D3, 11 runs (98 to 134 atoms): 797 to 1,362 s each on 32 vCPUs (AMD EPYC, Intel Xeon)."]}